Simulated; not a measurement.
{"material": "Pnma P₂O₅(100) on Pnna GeAsSe(001)", "family": "junctions of semiconductors and insulators", "design": {"substrate": "GeAsSe", "film": "P2O5", "fit": 1}, "method": "One abrupt interface between two stoichiometric slabs in vacuum, at 0 K, with the film strained to the substrate. Indices are on the axes of each space group's standard setting. Each crystal was relaxed beforehand in r²SCAN+rVV10 in VASP. The learned potential PET-MAD ranked its faces and endings, and with D3 chose the arrangement, and but for magnetic metals and some other magnets set the film's thinning and inner displacements and each slab's far face, which DFT holds as they are. r²SCAN+rVV10 in our DFT code (PAW, 480 eV, dipole correction) relaxed up to 6 Å on each side of the interface, and the same atoms of each slab alone, for up to three pairs of endings. The values are those of the pair with the highest work of separation less the cost of its two cuts, which is the potential's less what the bare slabs gain in DFT. Band edges are those of the unstrained bulk crystals in HSE06, plus any spin–orbit shift from r²SCAN in VASP, lined up by the atoms' potentials in each slab's middle, and followed to the interface along any field there.", "check_against_measurements": {"summary": "The valence offsets were compared with published measurements on 103 pairs, whatever face was measured, and the conduction offsets on 40, many of them derived from measured gaps. They were 0.91 and 0.93 eV off (root mean square). Half of the valence offsets were within 0.38 eV, but 19 missed by over 1 eV, and the worst by 3.9 eV. Sorted afterwards, those with a face that is said to be made neutral by a partly filled plane, or with a warning of a field, did no better than predicting no change, and those with a gap of over 6 eV were about 1.2 eV off. The work and the dipole are unchecked. About a fifth of the library was added after this comparison: most of its magnets, ordered alloys and semimetals, every crystal of over 24 atoms, and those with Pr, Nd or a noble gas.", "properties": {"valence offset": {"bar": "missed, with a mean error in a change of 0.92 eV, against a bar of 0.35 and 1.76 for predicting no change", "least_change_taken_as_resolved": "0.95 eV"}, "conduction offset": {"bar": "missed, with a mean error in a change of 0.70 eV, against a bar of 0.35 and 1.42 for predicting no change", "least_change_taken_as_resolved": "0.95 eV"}}}, "warnings": ["Only those faces of P₂O₅ that have small cells were tried, so it may have one of lower energy.", "Nothing tests how far the two crystals would react in time, or whether this interface could be grown. Other faces, endings or oxygen contents can give very different values."], "substrate": {"formula": "GeAsSe", "space_group": "Pnna", "lattice_lengths_A": [5.091, 10.189, 11.843], "face": "(001)", "cells_in_the_ending": 1, "outer_planes_before_relaxing": "As₂Se₂, Ge₃ at 1.6 Å, Ge at 1.8 Å", "on_the_relaxed_bare_face": "each element's outermost atom lies at a depth of 0.0 Å for Se, 0.3 Å for As and 1.5 Å for Ge", "hse06_gap_eV": 2.28, "r2scan_rvv10_gap_without_spin_orbit_coupling_eV": 1.83, "spin_orbit_coupling_included": true, "bare_ionisation_energy_eV": 6.04, "bare_electron_affinity_eV": 3.76}, "film": {"formula": "P2O5", "space_group": "Pnma", "lattice_lengths_A": [9.046, 4.888, 7.095], "face": "(100)", "cells_in_the_ending": 1, "outer_planes_before_relaxing": "O, P at 1.4 Å, O₃ at 1.7 Å, PO at 2.6 Å", "on_the_relaxed_bare_face": "each element's outermost atom lies at a depth of 0.0 Å for O and 1.3 Å for P", "note": "The lattice lengths are the unstrained crystal's, and the bare levels the strained film's.", "hse06_gap_eV": 7.61, "r2scan_rvv10_gap_without_spin_orbit_coupling_eV": 6.35, "spin_orbit_coupling_included": false, "bare_ionisation_energy_eV": 10.76, "bare_electron_affinity_eV": 3.15}, "fit": "3 cells of P₂O₅(100) on 2 of GeAsSe(001), with [010] along [100], in 103.7 Å² and 264 atoms; the film is strained by +4.2% and −4.3% in the plane and −0.5% along its normal", "values": {"valence_offset_eV": -4.73, "conduction_offset_eV": 0.6, "work_of_separation_J_per_m2": 0.12, "shortest_distance_across_A": 2.97, "interface_dipole_eV": -0.0, "alignment": "straddling (type I), with the lower conduction edge in GeAsSe and the higher valence edge in GeAsSe"}, "standard_errors": {}, "definitions": {"valence_offset_eV": "The film's valence edge less the substrate's.", "conduction_offset_eV": "The film's conduction edge less the substrate's.", "work_of_separation_J_per_m2": "The energy to part the interface into two relaxed slabs, with the film still strained.", "shortest_distance_across_A": "The shortest distance between an atom of the substrate and one of the film.", "interface_dipole_eV": "How far joining raises the film's levels against the substrate's, from where a common vacuum level puts them."}, "search": ["the learned potential PET-MAD, with D3's dispersion, relaxed 32 placings, and has a work of separation of 0.25 J/m² for this one", "GeAsSe ends, before relaxing and in one cell of its face, in As₂Se₂, Ge₃ at 1.6 Å, Ge at 1.8 Å", "P₂O₅ ends, before relaxing and in one cell of its face, in O, P at 1.4 Å, O₃ at 1.7 Å, PO at 2.6 Å"], "other_endings": [], "bonding": "shortest distance across 2.97 Å (O–Se, the film's atom first); contacts within 1.17 times their covalent radii and 0.7 Å of both atoms' shortest: none", "structure": {"cell_A": [[5.091, 0.0, 0.0], [0.0, 20.378, 0.0], [0.0, 0.0, 56.0]], "symbols": "Se Se As As Ge Ge Ge Ge As As Se Se Se Se As As Ge Ge Ge Ge As As Se Se Se Se As As Ge Ge Ge Ge As As Se Se Se Se As As Ge Ge Ge Ge As As Se Se Se Se As As Ge Ge Ge Ge As As Se Se Se Se As As Ge Ge Ge Ge As As Se Se Se Se As As Ge Ge Ge Ge As As Se Se Se Se As As Ge Ge Ge Ge As As Se Se O P O O O O P P O O O O P O O P O O O O P P O O O O P O O P O O O O P P O O O O P O O P O O O O P P O O O O P O O P O O O O P P O O O O P O O P O O O O P P O O O O P O O P O O O O P P O O O O P O O P O O O O P P O O O O P O O P O O O O P P O O O O P O O P O O O O P P O O O O P O O P O O O O P P O O O O P O O P O O O O P P O O O O P O", "substrate_atoms": 96, "positions_from_the_learned_potential_A": [[4.74, 1.58, 6.81], [2.9, 8.61, 6.81], [0.4, 5.96, 7.09], [2.15, 4.23, 7.09], [3.82, 20.38, 8.29], [1.52, 7.64, 8.49], [1.03, 2.56, 8.48], [3.82, 5.1, 8.69], [0.41, 9.31, 9.89], [2.15, 0.88, 9.89], [4.72, 3.49, 10.16], [2.92, 6.7, 10.16], [0.36, 6.69, 12.79], [2.18, 3.5, 12.79], [4.69, 0.87, 13.02], [2.95, 9.32, 13.02], [1.27, 5.09, 14.27], [3.6, 2.55, 14.45], [4.04, 7.64, 14.45], [1.27, 0.0, 14.62], [4.69, 4.22, 15.88], [2.95, 5.97, 15.88], [0.36, 8.6, 16.11], [2.18, 1.59, 16.11], [4.73, 1.59, 18.71], [2.91, 8.6, 18.71], [0.4, 5.97, 18.94], [2.15, 4.22, 18.94], [3.82, 0.0, 20.2], [1.5, 7.64, 20.37], [1.05, 2.55, 20.37], [3.82, 5.09, 20.55], [0.4, 9.32, 21.8], [2.15, 0.87, 21.8], [4.73, 3.5, 22.03], [2.91, 6.69, 22.03], [0.4, 6.77, 24.52], [2.18, 3.51, 24.44], [4.66, 0.8, 24.89], [2.96, 9.39, 24.92], [1.29, 5.11, 25.93], [3.55, 2.58, 26.15], [4.09, 7.66, 26.23], [1.24, 0.05, 26.56], [4.72, 4.23, 27.52], [2.95, 5.94, 27.56], [0.39, 8.51, 27.95], [2.17, 1.75, 27.87], [4.74, 11.77, 6.81], [2.9, 18.8, 6.81], [0.4, 16.15, 7.09], [2.15, 14.42, 7.09], [3.82, 10.19, 8.29], [1.52, 17.83, 8.49], [1.03, 12.75, 8.48], [3.82, 15.28, 8.69], [0.41, 19.5, 9.89], [2.15, 11.07, 9.89], [4.72, 13.68, 10.16], [2.92, 16.89, 10.16], [0.36, 16.88, 12.79], [2.18, 13.69, 12.79], [4.69, 11.06, 13.02], [2.95, 19.51, 13.02], [1.27, 15.28, 14.27], [3.6, 12.74, 14.45], [4.04, 17.83, 14.45], [1.27, 10.19, 14.62], [4.69, 14.41, 15.88], [2.95, 16.16, 15.88], [0.36, 18.79, 16.11], [2.18, 11.78, 16.11], [4.73, 11.78, 18.71], [2.91, 18.79, 18.71], [0.4, 16.16, 18.94], [2.15, 14.41, 18.94], [3.82, 10.19, 20.2], [1.5, 17.83, 20.37], [1.05, 12.74, 20.37], [3.82, 15.28, 20.55], [0.4, 19.51, 21.8], [2.15, 11.06, 21.8], [4.73, 13.69, 22.03], [2.91, 16.88, 22.03], [0.37, 16.87, 24.84], [2.15, 13.73, 24.84], [4.69, 11.15, 25.02], [2.91, 19.44, 25.0], [1.25, 15.29, 26.36], [3.55, 12.76, 26.5], [4.04, 17.84, 26.49], [1.28, 10.17, 26.56], [4.65, 14.41, 27.96], [2.93, 16.19, 27.96], [0.3, 18.92, 28.11], [2.16, 11.7, 28.11], [4.62, 1.24, 49.19], [4.62, 1.94, 47.93], [0.81, 2.88, 47.72], [3.35, 2.88, 47.71], [4.62, 5.42, 47.4], [4.62, 1.09, 46.59], [2.08, 2.91, 46.75], [4.62, 6.33, 46.28], [2.08, 4.44, 46.36], [2.08, 1.94, 45.69], [0.81, 6.27, 45.33], [3.34, 6.27, 45.33], [2.08, 5.36, 45.08], [4.63, 3.61, 44.76], [2.08, 4.76, 43.75], [4.63, 3.05, 43.42], [0.8, 2.14, 43.13], [3.36, 2.14, 43.13], [4.63, 6.54, 42.85], [4.63, 4.02, 42.18], [2.08, 2.15, 42.19], [4.62, 5.55, 41.8], [2.08, 7.41, 41.8], [2.08, 3.13, 41.14], [0.81, 5.54, 40.86], [3.35, 5.54, 40.86], [2.08, 6.44, 40.58], [4.64, 1.38, 40.26], [2.08, 7.0, 39.24], [4.63, 1.93, 38.92], [0.8, 2.84, 38.64], [3.37, 2.84, 38.63], [4.63, 5.25, 38.35], [4.63, 0.96, 37.7], [2.09, 2.83, 37.7], [4.63, 6.23, 37.3], [2.08, 4.36, 37.3], [2.09, 1.85, 36.65], [0.82, 6.23, 36.36], [3.35, 6.23, 36.36], [2.09, 5.32, 36.07], [4.63, 3.63, 35.73], [2.08, 4.77, 34.72], [4.63, 3.03, 34.41], [0.8, 2.12, 34.14], [3.36, 2.11, 34.15], [4.63, 6.47, 33.78], [4.62, 3.95, 33.13], [2.08, 2.05, 33.21], [4.63, 5.47, 32.74], [2.09, 7.3, 32.94], [2.09, 2.92, 32.05], [0.81, 5.5, 31.77], [3.37, 5.52, 31.75], [2.08, 6.46, 31.6], [2.06, 7.19, 30.35], [4.62, 14.83, 49.19], [4.62, 15.52, 47.93], [0.81, 16.46, 47.72], [3.35, 16.47, 47.71], [4.62, 19.01, 47.4], [4.62, 14.67, 46.59], [2.08, 16.5, 46.75], [4.62, 19.91, 46.28], [2.08, 18.03, 46.36], [2.08, 15.52, 45.69], [0.81, 19.86, 45.33], [3.34, 19.86, 45.33], [2.08, 18.94, 45.08], [4.63, 17.2, 44.76], [2.08, 18.34, 43.75], [4.63, 16.64, 43.42], [0.8, 15.72, 43.13], [3.36, 15.72, 43.13], [4.63, 20.12, 42.85], [4.63, 17.61, 42.18], [2.08, 15.73, 42.19], [4.62, 19.13, 41.8], [2.08, 0.62, 41.8], [2.08, 16.72, 41.14], [0.81, 19.12, 40.86], [3.35, 19.12, 40.86], [2.08, 20.03, 40.58], [4.64, 14.96, 40.26], [2.08, 0.21, 39.24], [4.63, 15.52, 38.92], [0.8, 16.43, 38.64], [3.37, 16.43, 38.63], [4.63, 18.83, 38.35], [4.63, 14.55, 37.7], [2.09, 16.42, 37.7], [4.63, 19.82, 37.3], [2.08, 17.94, 37.3], [2.09, 15.44, 36.65], [0.82, 19.82, 36.36], [3.35, 19.82, 36.36], [2.09, 18.91, 36.08], [4.63, 17.18, 35.79], [2.08, 18.35, 34.73], [4.63, 16.58, 34.47], [0.8, 15.67, 34.19], [3.36, 15.66, 34.2], [4.62, 20.03, 33.82], [4.61, 17.5, 33.18], [2.09, 15.63, 33.26], [4.62, 19.02, 32.8], [2.08, 0.48, 32.92], [2.09, 16.52, 32.12], [0.81, 19.03, 31.83], [3.37, 19.05, 31.8], [2.08, 19.96, 31.63], [2.05, 0.25, 30.34], [4.62, 8.04, 49.19], [4.62, 8.73, 47.93], [0.81, 9.67, 47.72], [3.35, 9.68, 47.71], [4.62, 12.21, 47.4], [4.62, 7.88, 46.59], [2.08, 9.71, 46.75], [4.62, 13.12, 46.28], [2.08, 11.23, 46.36], [2.08, 8.73, 45.69], [0.81, 13.07, 45.33], [3.34, 13.07, 45.33], [2.08, 12.15, 45.08], [4.63, 10.4, 44.76], [2.08, 11.55, 43.75], [4.63, 9.84, 43.42], [0.8, 8.93, 43.13], [3.36, 8.93, 43.13], [4.63, 13.33, 42.85], [4.63, 10.81, 42.18], [2.08, 8.94, 42.19], [4.62, 12.34, 41.8], [2.08, 14.2, 41.8], [2.08, 9.92, 41.14], [0.81, 12.33, 40.86], [3.35, 12.33, 40.86], [2.08, 13.23, 40.58], [4.64, 8.17, 40.26], [2.08, 13.8, 39.24], [4.63, 8.72, 38.92], [0.8, 9.63, 38.64], [3.37, 9.63, 38.63], [4.63, 12.04, 38.35], [4.63, 7.75, 37.7], [2.09, 9.63, 37.7], [4.63, 13.02, 37.3], [2.08, 11.15, 37.3], [2.09, 8.64, 36.65], [0.82, 13.02, 36.36], [3.35, 13.02, 36.36], [2.09, 12.12, 36.07], [4.63, 10.46, 35.73], [2.09, 11.57, 34.72], [4.64, 9.84, 34.42], [0.81, 8.92, 34.17], [3.38, 8.92, 34.16], [4.64, 13.26, 33.76], [4.65, 10.75, 33.12], [2.09, 8.87, 33.23], [4.64, 12.26, 32.72], [2.09, 14.07, 32.92], [2.09, 9.75, 32.08], [0.81, 12.32, 31.72], [3.37, 12.29, 31.74], [2.1, 13.24, 31.58], [2.13, 13.98, 30.32]], "relaxed_positions_A": [[4.74, 1.58, 6.81], [2.9, 8.61, 6.81], [0.4, 5.96, 7.09], [2.15, 4.23, 7.09], [3.82, 20.38, 8.29], [1.52, 7.64, 8.49], [1.03, 2.56, 8.48], [3.82, 5.1, 8.69], [0.41, 9.31, 9.89], [2.15, 0.88, 9.89], [4.72, 3.49, 10.16], [2.92, 6.7, 10.16], [0.36, 6.69, 12.79], [2.18, 3.5, 12.79], [4.69, 0.87, 13.02], [2.95, 9.32, 13.02], [1.27, 5.09, 14.27], [3.6, 2.55, 14.45], [4.04, 7.64, 14.45], [1.27, 0.0, 14.62], [4.69, 4.22, 15.88], [2.95, 5.97, 15.88], [0.36, 8.6, 16.11], [2.18, 1.59, 16.11], [4.73, 1.59, 18.71], [2.91, 8.6, 18.71], [0.4, 5.97, 18.94], [2.15, 4.22, 18.94], [3.82, 0.0, 20.2], [1.5, 7.64, 20.37], [1.05, 2.55, 20.37], [3.82, 5.09, 20.55], [0.4, 9.32, 21.8], [2.15, 0.87, 21.8], [4.73, 3.5, 22.03], [2.91, 6.69, 22.03], [0.39, 6.79, 24.57], [2.2, 3.56, 24.46], [4.68, 0.83, 24.83], [2.95, 9.39, 24.91], [1.3, 5.13, 25.97], [3.59, 2.6, 26.13], [4.06, 7.67, 26.27], [1.25, 0.06, 26.49], [4.73, 4.24, 27.56], [2.96, 5.94, 27.6], [0.36, 8.56, 27.98], [2.18, 1.76, 27.83], [4.74, 11.77, 6.81], [2.9, 18.8, 6.81], [0.4, 16.15, 7.09], [2.15, 14.42, 7.09], [3.82, 10.19, 8.29], [1.52, 17.83, 8.49], [1.03, 12.75, 8.48], [3.82, 15.28, 8.69], [0.41, 19.5, 9.89], [2.15, 11.07, 9.89], [4.72, 13.68, 10.16], [2.92, 16.89, 10.16], [0.36, 16.88, 12.79], [2.18, 13.69, 12.79], [4.69, 11.06, 13.02], [2.95, 19.51, 13.02], [1.27, 15.28, 14.27], [3.6, 12.74, 14.45], [4.04, 17.83, 14.45], [1.27, 10.19, 14.62], [4.69, 14.41, 15.88], [2.95, 16.16, 15.88], [0.36, 18.79, 16.11], [2.18, 11.78, 16.11], [4.73, 11.78, 18.71], [2.91, 18.79, 18.71], [0.4, 16.16, 18.94], [2.15, 14.41, 18.94], [3.82, 10.19, 20.2], [1.5, 17.83, 20.37], [1.05, 12.74, 20.37], [3.82, 15.28, 20.55], [0.4, 19.51, 21.8], [2.15, 11.06, 21.8], [4.73, 13.69, 22.03], [2.91, 16.88, 22.03], [0.36, 16.9, 24.76], [2.19, 13.73, 24.77], [4.7, 11.13, 24.98], [2.92, 19.48, 24.93], [1.26, 15.32, 26.25], [3.59, 12.77, 26.43], [4.03, 17.87, 26.4], [1.28, 10.19, 26.54], [4.68, 14.45, 27.86], [2.95, 16.2, 27.85], [0.33, 18.91, 28.04], [2.17, 11.76, 28.06], [4.62, 1.23, 49.24], [4.62, 1.93, 47.98], [0.81, 2.87, 47.77], [3.35, 2.87, 47.76], [4.62, 5.41, 47.45], [4.62, 1.07, 46.64], [2.08, 2.9, 46.8], [4.62, 6.31, 46.33], [2.08, 4.43, 46.41], [2.08, 1.92, 45.74], [0.81, 6.26, 45.38], [3.34, 6.26, 45.38], [2.08, 5.34, 45.13], [4.63, 3.6, 44.81], [2.08, 4.75, 43.8], [4.63, 3.04, 43.47], [0.8, 2.12, 43.18], [3.36, 2.13, 43.18], [4.63, 6.52, 42.9], [4.63, 4.01, 42.23], [2.08, 2.13, 42.24], [4.63, 5.53, 41.85], [2.08, 7.4, 41.85], [2.08, 3.12, 41.19], [0.81, 5.52, 40.91], [3.35, 5.52, 40.91], [2.08, 6.43, 40.63], [4.64, 1.36, 40.31], [2.08, 6.99, 39.29], [4.63, 1.92, 38.97], [0.81, 2.83, 38.68], [3.37, 2.83, 38.68], [4.63, 5.23, 38.4], [4.63, 0.95, 37.75], [2.09, 2.82, 37.75], [4.63, 6.22, 37.35], [2.09, 4.34, 37.35], [2.09, 1.84, 36.7], [0.82, 6.22, 36.41], [3.35, 6.22, 36.41], [2.09, 5.31, 36.12], [4.63, 3.6, 35.79], [2.09, 4.75, 34.77], [4.63, 3.0, 34.46], [0.8, 2.08, 34.21], [3.37, 2.08, 34.21], [4.63, 6.42, 33.86], [4.63, 3.92, 33.18], [2.09, 2.02, 33.26], [4.63, 5.45, 32.79], [2.09, 7.26, 33.02], [2.09, 2.91, 32.13], [0.81, 5.48, 31.84], [3.37, 5.49, 31.83], [2.09, 6.44, 31.65], [2.08, 7.2, 30.43], [4.62, 14.82, 49.24], [4.62, 15.51, 47.98], [0.81, 16.45, 47.77], [3.35, 16.45, 47.76], [4.62, 18.99, 47.45], [4.62, 14.66, 46.64], [2.08, 16.48, 46.8], [4.62, 19.9, 46.33], [2.08, 18.01, 46.41], [2.08, 15.51, 45.74], [0.81, 19.84, 45.38], [3.34, 19.84, 45.38], [2.08, 18.93, 45.13], [4.63, 17.18, 44.81], [2.08, 18.33, 43.8], [4.63, 16.62, 43.47], [0.8, 15.71, 43.18], [3.36, 15.71, 43.18], [4.63, 20.11, 42.9], [4.63, 17.59, 42.23], [2.08, 15.72, 42.24], [4.63, 19.12, 41.85], [2.08, 0.6, 41.85], [2.08, 16.7, 41.19], [0.81, 19.11, 40.91], [3.35, 19.11, 40.91], [2.08, 20.01, 40.63], [4.64, 14.95, 40.31], [2.08, 0.2, 39.29], [4.63, 15.5, 38.97], [0.81, 16.41, 38.68], [3.37, 16.41, 38.68], [4.63, 18.82, 38.4], [4.63, 14.53, 37.75], [2.09, 16.4, 37.75], [4.63, 19.8, 37.35], [2.09, 17.93, 37.35], [2.09, 15.42, 36.7], [0.82, 19.8, 36.41], [3.35, 19.8, 36.41], [2.09, 18.89, 36.12], [4.63, 17.16, 35.82], [2.09, 18.33, 34.78], [4.63, 16.56, 34.5], [0.8, 15.64, 34.25], [3.37, 15.63, 34.25], [4.63, 19.98, 33.89], [4.62, 17.47, 33.22], [2.09, 15.59, 33.3], [4.63, 19.0, 32.83], [2.09, 0.45, 32.99], [2.09, 16.51, 32.19], [0.81, 19.01, 31.88], [3.37, 19.03, 31.86], [2.08, 19.95, 31.66], [2.07, 0.28, 30.41], [4.62, 8.02, 49.24], [4.62, 8.72, 47.98], [0.81, 9.66, 47.77], [3.35, 9.66, 47.76], [4.62, 12.2, 47.45], [4.62, 7.87, 46.64], [2.08, 9.69, 46.8], [4.62, 13.11, 46.33], [2.08, 11.22, 46.41], [2.08, 8.71, 45.74], [0.81, 13.05, 45.38], [3.34, 13.05, 45.38], [2.08, 12.13, 45.13], [4.63, 10.39, 44.81], [2.08, 11.54, 43.8], [4.63, 9.83, 43.47], [0.8, 8.92, 43.18], [3.36, 8.92, 43.18], [4.63, 13.32, 42.9], [4.63, 10.8, 42.23], [2.08, 8.92, 42.24], [4.63, 12.33, 41.85], [2.08, 14.19, 41.85], [2.08, 9.91, 41.19], [0.81, 12.32, 40.91], [3.35, 12.32, 40.91], [2.08, 13.22, 40.63], [4.64, 8.15, 40.31], [2.08, 13.78, 39.29], [4.63, 8.71, 38.97], [0.81, 9.62, 38.68], [3.37, 9.62, 38.68], [4.63, 12.02, 38.4], [4.63, 7.74, 37.75], [2.09, 9.61, 37.75], [4.63, 13.01, 37.35], [2.09, 11.14, 37.35], [2.09, 8.63, 36.7], [0.82, 13.01, 36.41], [3.35, 13.01, 36.41], [2.09, 12.1, 36.12], [4.64, 10.43, 35.78], [2.09, 11.54, 34.77], [4.64, 9.81, 34.47], [0.81, 8.88, 34.23], [3.38, 8.89, 34.23], [4.64, 13.21, 33.82], [4.65, 10.71, 33.17], [2.09, 8.82, 33.29], [4.64, 12.23, 32.76], [2.09, 14.04, 32.99], [2.09, 9.72, 32.16], [0.81, 12.28, 31.79], [3.37, 12.26, 31.81], [2.1, 13.22, 31.62], [2.12, 13.99, 30.4]], "largest_force_eV_per_A": 0.124}, "run_times": ["structure search with the learned potential PET-MAD and D3 (264 atoms): 1,376 s on 16 vCPUs (AMD EPYC).", "r²SCAN+rVV10 potentials and edges of a bulk crystal in our DFT code, 2 runs (24 to 28 atoms): 7 to 32 s each on 16 vCPUs (AMD EPYC, Intel Xeon).", "HSE06 band edges of a bulk crystal in our DFT code, 2 runs (24 to 28 atoms): 6 to 33 s each on 60 vCPUs (AMD EPYC, Intel Xeon).", "r²SCAN+rVV10 relaxation of a slab in our DFT code, 4 runs (96 to 264 atoms): 173 to 4,444 s each on 16 vCPUs (Intel Xeon).", "r²SCAN+rVV10 single point of a slab in our DFT code, 3 runs (96 to 264 atoms): 93 to 564 s each on 16 vCPUs (AMD EPYC, Intel Xeon)."]}